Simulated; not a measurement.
{"reaction": "Ta(N(CH3)2)5 + SiH2Cl2 → TaH(N(CH3)2)4 + SiHCl2N(CH3)2", "what": "Exchange of ligands in the gas: N(CH3)2 on Ta changes places with H on the Si of SiH2Cl2.", "about": "One reaction of two uncharged molecules in the gas. The first is a precursor for atomic layer or chemical vapour deposition, a fragment of one or the product of its earlier exchanges, and the other a co-reactant, etchant, by-product or radical that it may meet. Such reactions run where doses overlap, and are only analogues of those on a surface. The reaction was listed by rule, so the same pair may react faster in another way, and its molecules may never have been made. Each is taken as a monomer, though some, such as BH3 and many of Al's, dimerise. Formulas show which atoms are joined, and no multiple bonds.", "method": {"program": "PySCF 2.15.1, in Gaussian basis sets with density fitting. Elements beyond Kr have scalar-relativistic core potentials, and lighter ones no relativity.", "search": "The learned potential OrbMol-v2 searched each molecule's shapes, conformers and spins. It sought the path from random guesses with the bonds half made, and by drawing the free molecules together, and followed each saddle down on both sides. Isomers of one complex are taken to interconvert freely.", "structures": "The lowest few forms of each molecule and the lowest path's saddles were relaxed in ωB97X-D3(BJ), in def2-TZVP with def2-SVP on C and H. So were that path's intermediates, and the reactants' complex and the deepest one where the potential binds them by over 34 kJ/mol, in one whole spin. That functional also gave the harmonic vibrations (by finite differences), the dipoles, the Mayer bond orders and the Hirshfeld charges, whose free atoms are spherical, spin-restricted Hartree–Fock ones.", "energies": "Single points on those structures in def2-TZVPD, with no counterpoise correction. ωB97M-V is the main method, and each molecule has the spin that is lowest in it. Open shells are unrestricted, and so is a singlet saddle, pair's complex or molecule with a partly filled d shell, where ωB97X-D3(BJ) finds that lower. Those states were tested for stability only in that functional, from which the others start. The d⁰ molecules of Cr, Ru and Os were tested too, unless a doubt says otherwise, but are taken as open shells only where all four functionals prefer that by 8 kJ/mol or more, since exact exchange favours it. Other singlet molecules are restricted and untested. r²SCAN has no exact exchange, and usually puts barriers too low. Spin–orbit coupling is left out, but for the levels of free O, OH and halogen atoms, which are from separate first-order PBE0 runs in our DFT code.", "thermal_terms": "Ideal gases at 1 bar, of rigid rotors with unscaled harmonic vibrations, each in one conformer. The entropy of modes under about 100 cm⁻¹ is damped by Grimme's formula. All the methods share these terms.", "rates": "Transition-state theory from the free reactants over each saddle, with Eckart's tunnelling. That is in series with their meeting, as hard spheres 5 Å across, and with the products' parting, by detailed balance with such a meeting (or for a single product, with its falling apart at kT/h). They're forward rates, in the limit of high pressure, with any complex in a steady state. An error of 10 kJ/mol changes one eightfold at 300 °C. The shared entropies' error can be tenfold too, and isn't in the spread."}, "known_errors": ["Against measurements on small molecules, ωB97M-V missed three of our five marks. Its reaction enthalpies are off by 7 kJ/mol on average (8%) in 27 cases with no transition metal, which passed, and by 20 (24%) in 14 with one, which missed. Its 16 rates of abstraction are off threefold on average, which passed. Its 12 other rates are off twentyfold, and their changes between like cases by 106%, which missed. The worst are its only two of transition metals: Ti(NMe2)4 with NH3 is ten million times too slow, for no known reason, and Fe(CO)4 with H2, which changes spin, 20,000 times too fast. Its 20 activation energies are off by 7 kJ/mol (42%), which missed. In that order CCSD(T), which lacks that Ti case, is off by 6%, 16%, elevenfold, eightfold and 21%. Four more cases have no calculated rate. Nearly all the rates are of silanes and germanes, and none is of Mo, W, Ru, Rh or Ir, nor of an exchange between centres, a silylation, an addition to an oxo or a transfer of O.", "In 47 random cases with a rate, most of them small, a separate search from other random starts gave one over ten times higher in 1 (2%), by 300,000 times, and over ten times lower in 2.", "DFT refines only the potential's lowest saddle for a stage, unless that fails. "], "molecules": {"Ta(N(CH3)2)5": {"spin": "singlet", "reacting_bonds": ["Ta–N 2.02 Å, order 1.10"], "charges_e": ["Ta +0.73"], "dipole_D": 0.64, "symmetry_number": 2}, "SiH2Cl2": {"spin": "singlet", "reacting_bonds": ["Si–H 1.47 Å, order 0.94"], "charges_e": ["Si +0.35"], "dipole_D": 1.23, "symmetry_number": 2}, "TaH(N(CH3)2)4": {"spin": "singlet", "reacting_bonds": ["Ta–H 1.78 Å, order 0.99"], "charges_e": ["Ta +0.65"], "dipole_D": 1.89, "symmetry_number": 1}, "SiHCl2N(CH3)2": {"spin": "singlet", "reacting_bonds": ["Si–N 1.69 Å, order 1.24"], "charges_e": ["Si +0.37"], "dipole_D": 2.58, "symmetry_number": 1}}, "reaction_enthalpy_at_298_K_kJ_mol": {"ωB97M-V": -12.7, "PW6B95-D3(BJ)": -5.5, "PBE0-D3(BJ)": -14.3, "r²SCAN-D4": -8.7, "range": "8.8 kJ/mol, 85% of their mean size", "signs": "agree"}, "of_which_zero_point_kJ_mol": -1.1, "reaction_entropy_at_298_K_J_mol_K": 39.5, "ωB97M-V_reaction_free_energy_at_1_bar_kJ_mol": {"100 °C": -26.8, "200 °C": -29.7, "300 °C": -32.5, "400 °C": -35.2}, "paths": [{"whole_spin": "singlet", "tries": 296, "path": "The lowest found. A lower one may exist.", "stages": [{"saddle_between": "the reactants' complex and an intermediate with both the old and the new bonds, by descents in DFT", "imaginary_mode_cm-1": "56i", "enthalpy_over_the_free_reactants_at_298_K_kJ_mol": {"ωB97M-V": 4.9, "PW6B95-D3(BJ)": -0.4, "PBE0-D3(BJ)": 6.1, "r²SCAN-D4": 11.4, "range": "11.8 kJ/mol, of values near zero", "signs": "too near zero to tell"}, "of_which_zero_point_kJ_mol": 10.3, "entropy_at_298_K_J_mol_K": -203.8, "parting": ["Ta–N 2.09 Å, order 0.94", "Si–H 1.48 Å, order 0.81"], "forming": ["Ta–H 2.39 Å, order 0.10", "Si–N 2.96 Å, order 0.09"], "charge_on_the_first_reactants_atoms_e": 0.01, "structure_Å": "Ta 0.00 0.00 0.00; C 2.55 0.61 -1.61; H 3.27 1.41 -1.37; H 2.82 -0.28 -1.03; H 2.68 0.37 -2.68; N 1.19 1.04 -1.32; C 0.90 2.23 -2.09; H -0.15 2.54 -1.96; H 1.07 2.06 -3.17; H 1.55 3.08 -1.79; C 2.25 1.18 1.71; H 2.10 1.88 2.56; H 3.19 0.63 1.90; H 2.36 1.76 0.79; N 1.12 0.26 1.61; C 0.93 -0.46 2.86; H 1.84 -1.03 3.13; H 0.72 0.24 3.69; H 0.10 -1.16 2.79; C -1.55 -2.57 1.16; H -0.88 -3.13 0.50; H -1.27 -2.80 2.21; H -2.58 -2.97 1.02; N -1.51 -1.14 0.90; C -2.50 -0.51 1.77; H -2.55 0.57 1.58; H -2.24 -0.66 2.83; H -3.50 -0.94 1.61; C 0.91 -1.99 -2.25; H 1.98 -2.11 -2.52; H 0.51 -1.17 -2.88; H 0.40 -2.93 -2.54; N 0.75 -1.69 -0.85; C 1.45 -2.66 -0.03; H 1.12 -3.70 -0.23; H 1.31 -2.47 1.04; H 2.54 -2.63 -0.23; C -2.48 1.91 -0.79; H -2.80 1.10 -1.46; H -2.35 2.82 -1.41; H -3.31 2.11 -0.09; N -1.26 1.58 -0.08; C -0.84 2.75 0.70; H -0.67 3.63 0.04; H 0.09 2.55 1.24; H -1.61 3.03 1.44; Cl -2.50 -1.85 -3.95; Si -2.28 -1.61 -1.92; H -1.74 -2.87 -1.42; H -1.45 -0.39 -1.86; Cl -4.15 -1.27 -1.18"}, {"saddle_between": "an intermediate with both the old and the new bonds and the products' complex, by descents on the potential, whose saddle is like this one", "imaginary_mode_cm-1": "118i", "enthalpy_over_the_free_reactants_at_298_K_kJ_mol": {"ωB97M-V": 1.0, "PW6B95-D3(BJ)": -6.9, "PBE0-D3(BJ)": -2.7, "r²SCAN-D4": 12.5, "range": "19.4 kJ/mol, of values near zero", "signs": "differ"}, "of_which_zero_point_kJ_mol": 21.6, "entropy_at_298_K_J_mol_K": -233.6, "parting": ["Ta–N 2.32 Å, order 0.42", "Si–H 1.60 Å, order 0.52"], "forming": ["Ta–H 1.93 Å, order 0.38", "Si–N 1.90 Å, order 0.71"], "other_bonds_between_the_two": ["Ta–Si 2.88 Å, order 0.21", "N–Si 2.54 Å, order 0.24"], "charge_on_the_first_reactants_atoms_e": 0.29, "structure_Å": "Ta 0.00 0.00 0.00; C -0.84 -1.33 2.57; H -1.79 -1.26 3.14; H -0.96 -2.14 1.84; H -0.05 -1.63 3.28; N -0.53 -0.07 1.93; C -0.49 1.01 2.89; H -1.47 1.17 3.38; H 0.24 0.78 3.70; H -0.18 1.95 2.43; C 2.59 1.54 -0.98; H 3.50 0.94 -1.19; H 2.03 1.64 -1.93; H 2.93 2.55 -0.67; N 1.78 0.92 0.05; C 2.52 0.87 1.30; H 3.50 0.38 1.16; H 1.97 0.30 2.07; H 2.71 1.89 1.69; C -1.54 -1.53 -2.32; H -2.27 -1.20 -3.07; H -1.78 -2.57 -2.05; H -0.54 -1.50 -2.77; N -1.58 -0.68 -1.13; C -2.84 -0.92 -0.41; H -3.70 -0.51 -0.97; H -2.83 -0.48 0.59; H -3.00 -2.01 -0.29; C -2.44 2.24 0.47; H -3.15 1.42 0.31; H -2.92 3.16 0.09; H -2.28 2.36 1.55; N -1.17 2.00 -0.21; C -0.33 3.20 0.00; H -0.08 3.32 1.06; H 0.61 3.13 -0.56; H -0.86 4.10 -0.34; C 2.32 -2.06 -0.32; H 2.89 -1.14 -0.42; H 2.69 -2.62 0.56; H 2.52 -2.68 -1.21; N 0.89 -1.79 -0.21; C 0.18 -3.06 -0.22; H 0.36 -3.62 -1.16; H 0.52 -3.70 0.61; H -0.91 -2.92 -0.12; Cl -3.22 1.73 -2.43; Si -1.15 1.63 -2.08; H 0.22 0.89 -1.70; H -0.63 2.97 -2.44; Cl -0.70 0.84 -4.05"}]}], "rates": {"°C": [100, 200, 300, 400], "log10_rate_constant_cm3_per_molecule_and_s": {"ωB97M-V": [-18.8, -18.6, -18.4, -18.3], "PW6B95-D3(BJ)": [-17.8, -17.8, -17.7, -17.7], "PBE0-D3(BJ)": [-18.4, -18.3, -18.1, -18.0], "r²SCAN-D4": [-20.4, -19.8, -19.4, -19.1], "range": [2.6, 2.0, 1.7, 1.4]}, "ωB97M-V_log10_chance_per_collision": [-9.2, -9.0, -8.9, -8.8], "ωB97M-V_limited_at_300_°C_by": "a saddle", "ωB97M-V_tunnelling_factor_at_the_highest_saddle": [1.0, 1.0, 1.0, 1.0]}, "doubts": ["Some of these results are doubtful; see the notes after them."], "notes_on_the_results": {"doubts": ["Its highest saddle lies below the free reactants in electronic energy, where transition-state theory overstates the rate. No barrier was sought on the way into the complex before it."]}, "run_times": ["search over shapes, conformers and spins, with the learned potential OrbMol-v2, 2 runs (38 to 46 atoms): 218 to 223 s each on 16 vCPUs (AMD EPYC, Intel Xeon).", "ωB97X-D3(BJ) relaxations and vibrations, and single points in four functionals, in PySCF (46 atoms): 8,512 s on 32 vCPUs (AMD EPYC).", "search over shapes, conformers and spins, with the learned potential OrbMol-v2, 2 runs (5 to 13 atoms): 13 to 41 s each on 4 vCPUs (AMD EPYC, Intel Xeon).", "ωB97X-D3(BJ) relaxations and vibrations, and single points in four functionals, in PySCF (5 atoms): 66 s on 4 vCPUs (AMD EPYC).", "ωB97X-D3(BJ) relaxations and vibrations, and single points in four functionals, in PySCF (38 atoms): 7,620 s on 16 vCPUs (AMD EPYC).", "ωB97X-D3(BJ) relaxations and vibrations, and single points in four functionals, in PySCF (13 atoms): 330 s on 8 vCPUs (AMD EPYC).", "search for a reaction's path, with the learned potential OrbMol-v2 (51 atoms): 9,428 s on 16 vCPUs (AMD EPYC).", "ωB97X-D3(BJ) saddle search and vibrations, and single points in four functionals, in PySCF, 2 runs (51 atoms): 22,433 to 49,493 s each on 32 vCPUs (AMD EPYC).", "ωB97X-D3(BJ) relaxation of a complex, its vibrations, and single points in four functionals, in PySCF, 2 runs (51 atoms): 24,917 to 30,100 s each on 32 vCPUs (AMD EPYC, Intel Xeon).", "search for a reaction's path, with the learned potential OrbMol-v2 (51 atoms): 3,269 s on 32 vCPUs (Intel Xeon)."]}